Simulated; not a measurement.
{"formula": "MgRuGa2", "space_group": "P2_1/c", "property": "plasma frequency and Fermi velocity", "method": {"name": "r²SCAN", "program": "The DFT code and BoltzTraP2 26.3.1", "known_error": "In our tests on 28 metals, its plasma frequencies missed the measured ones by 13% in the median and were mostly too high, most of all in the magnets Fe and FeSn, at 1.7 and 2.6 times the measured."}, "notes": ["BoltzTraP2 interpolated the bands from 611 irreducible k-points. The sums over the Fermi surface are at 300 K, without spin–orbit coupling. The plasma frequency is Drude's, unscreened. All electrons are taken to have one mean free path λ, which isn't calculated. Correlations that make electrons heavier are left out."], "values": {"plasma_frequency_eV": 1.93, "rms_fermi_velocity_1e5_m_per_s": 2.89, "resistivity_times_mean_free_path_1e-16_ohm_m2": 43.0, "lowest_plasma_frequency_eV": 1.45, "highest_plasma_frequency_eV": 2.43, "resistivity_times_mean_free_path_along_best_axis_1e-16_ohm_m2": 30.1, "resistivity_times_mean_free_path_along_worst_axis_1e-16_ohm_m2": 64.0}, "structure": {"cell": {"a": 5.272, "b": 7.419, "c": 8.318, "beta": 125.97}, "sites": [["Mg", "4e", 0.1859, 0.0463, 0.3004], ["Ru", "4e", 0.3017, 0.1037, 0.6948], ["Ga", "4e", 0.2115, 0.7201, 0.0823], ["Ga", "4e", 0.3894, 0.1409, 0.0274]], "relaxed_in": "r²SCAN", "starting_structure": "a guess, made by putting other elements into another crystal's structure, and relaxing or resizing it with learned potentials"}, "ground_state": {"method": "r²SCAN", "program": "dft", "energy_above_hull_meV_per_atom": 0, "magnetic_order": "none"}, "notes_on_the_results": {"notes": ["The plasma frequency is 2.43 eV at 2° from the normal to the ab plane, 1.79 along b and 1.45 at 2° from a, with a root mean square of 1.93. On their own k-mesh, these sums have 0.28 states per eV and atom at the Fermi level.", "The resistivity times λ is 30.1 × 10⁻¹⁶ Ω m² at 5° from the normal to the ab plane, 47.9 along b and 64.0 at 5° from a, with a harmonic mean of 43.0."]}, "run_times": {"this_property": ["r²SCAN single point with band energies, 5 runs (16 atoms, 180 k-points): from 14 s (bands at 93 k-points) to 28 s (bands at 611 k-points) on 16 vCPUs (AMD EPYC), summing to 1.8 min.", "BoltzTraP2, band interpolation and Boltzmann transport, 3 runs (16 atoms): from 2 s (5 bands, 93 irreducible k-points) to 3 s (6 bands, 611 irreducible k-points) on 4 vCPUs (Intel Xeon), summing to 7 s.", "Together these used 29 vCPU-minutes."]}}